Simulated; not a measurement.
{"formula": "NaMnS2", "space_group": "Pmn2_1", "property": "band gap", "method": {"name": "HSE06, without phonons or spin–orbit coupling", "program": "dft", "known_error": "In our tests on 44 magnetic insulators of 3d metals, HSE06 missed the measured gap, mostly an edge of absorption, by 0.7 eV on average, and was usually too wide."}, "notes": ["Whether the gap is direct is judged in the zone of the magnetic cell, which is twice as large as the crystal's primitive cell and folds its bands.", "HSE06 can hold up moments and open a false gap in a compound that is really a metal, as many with one d electron or a mixed valence are.", "The remaining notes are on the crystal's structure and ground state.", "r²SCAN can choose the wrong magnetic order, or give one to a crystal that really has none."], "values": {"band_gap_eV": 1.24, "gap_type": "indirect", "least_direct_gap_eV": 1.29}, "structure": {"cell": {"a": 3.44, "b": 7.659, "c": 5.774}, "sites": [["Na", "2a", 0, 0.1265, 0], ["Mn", "2a", 0, 0.6213, 0.0092], ["S", "2a", 0, 0.1698, 0.4937], ["S", "2a", 0, 0.5841, 0.4512]], "relaxed_in": "r²SCAN", "starting_structure": "a guess, made by putting other elements into another crystal's structure, and relaxing or resizing it with learned potentials"}, "ground_state": {"method": "r²SCAN", "program": "dft", "energy_above_hull_meV_per_atom": 0, "band_gap_eV": 0.58, "magnetic_order": "antiferromagnetic"}, "run_times": {"this_property": ["HSE06 single point with band energies (16 atoms, 3×3×3 k-mesh, bands at 6 k-points, spin-polarised): 47 s on 16 vCPUs (Intel Xeon)."]}}